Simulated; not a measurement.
{"series": "The ideal strength of wurtzite crystals in shear on (0 0 0 1) along [1 -1 0 0]", "what_changes": "the crystal", "about": "These values are gathered from the members' own records, and the series may have further members that aren't given here. A pair of members is compared in the methods that have both. The methods disagree on it if two put it in opposite orders, each by more than any stated margin, and it's otherwise too close to tell if one is within that margin. Signs are counted likewise. A percentage is null where the mean size is within the margin. Agreement between methods doesn't show that they're right.", "quantities": [{"quantity": "the peak stress, in GPa", "methods_and_checks": ["The ideal strength is the first peak of the true stress against the engineering strain, along a path that keeps the cell's periodicity and the symmetry that the load leaves. It is an upper bound for a crystal with no defects, and real ones usually fail far below it. Each functional followed its own path in VASP 6.6.1 (a patched build), but any value of HSE06's is an estimate from a single point. On the cases calculated so far, the main method missed its check against published measurements, most of them taken from abstracts or at second hand: a crystal's lowest limit in shear differed from the stress at an indenter's first pop-in by 38% (1.9 GPa) at the median of 22 crystals, and was the higher in 12, and the order was right in 83% of the pairs whose measurements differ by over 30%."], "members": [{"member": "wurtzite BeO", "r2SCAN": 27.5, "PBEsol": 25.5, "RPBE": 25.1, "HSE06": 27.6}, {"member": "wurtzite BN", "note": "In r²SCAN the path becomes unstable at about 27.6% strain and 72.3 GPa, which is 97% of its highest stress, by a long elastic wave that runs along about (-0.9, 0, 0.3) in x, y and z and moves the atoms along (-0.5, 0, -0.9). Beyond that the crystal would leave this path. It may fail there, or turn into a less symmetric form that carries more, which wasn't followed.", "r2SCAN": 74.2, "PBEsol": 71.3, "RPBE": 67.5, "HSE06": 78.2}, {"member": "wurtzite AlN", "r2SCAN": 22.1, "PBEsol": 18.9, "RPBE": 19.6, "HSE06": 21.5}, {"member": "wurtzite SiC", "r2SCAN": 36.7, "PBEsol": 31.8, "RPBE": 32.2, "HSE06": 36.4}, {"member": "wurtzite ZnO", "r2SCAN": 8.28, "PBEsol": 7.98, "RPBE": 8.33, "HSE06": 9.37}, {"member": "wurtzite ZnS", "r2SCAN": 5.91, "PBEsol": 5.45, "RPBE": 5.5, "HSE06": 6.01}, {"member": "wurtzite GaN", "r2SCAN": 21.4, "PBEsol": 19.7, "RPBE": 18.8, "HSE06": 21.9}, {"member": "wurtzite GaP", "r2SCAN": 9.91, "PBEsol": 8.17, "RPBE": 8.39, "HSE06": 9.94}, {"member": "wurtzite CdS", "r2SCAN": 2.73, "PBEsol": 2.71, "RPBE": 3.23, "HSE06": 3.33}, {"member": "wurtzite CdSe", "r2SCAN": 2.28, "PBEsol": 2.13, "RPBE": 2.62, "HSE06": 2.75}, {"member": "wurtzite InN", "r2SCAN": 10.6, "PBEsol": 9.99, "RPBE": 10.1, "HSE06": 11.6}, {"member": "wurtzite InP", "r2SCAN": 5.8, "PBEsol": 4.95, "RPBE": 5.27, "HSE06": 6.17}], "agreement": {"margin": 0.2, "all methods": {"on_each_member's_sign": {"agree": 12, "disagree": 0}, "on_each_pair's_order": {"agree": 63, "disagree": 1, "too_close_to_tell": 2}}, "PBEsol against r2SCAN": {"on_each_member's_sign": {"agree": 12, "disagree": 0}, "on_each_pair's_order": {"agree": 63, "disagree": 1, "too_close_to_tell": 2}, "mean_difference": -1.57, "mean_absolute_difference_as_percent_of_the_mean_size": 8.3, "mean_absolute_difference_in_changes_between_members_as_percent_of_their_mean_size": 8.1}, "RPBE against r2SCAN": {"on_each_member's_sign": {"agree": 12, "disagree": 0}, "on_each_pair's_order": {"agree": 64, "disagree": 0, "too_close_to_tell": 2}, "mean_difference": -1.73, "mean_absolute_difference_as_percent_of_the_mean_size": 9.9, "mean_absolute_difference_in_changes_between_members_as_percent_of_their_mean_size": 11.6}, "HSE06 against r2SCAN": {"on_each_member's_sign": {"agree": 12, "disagree": 0}, "on_each_pair's_order": {"agree": 64, "disagree": 1, "too_close_to_tell": 1}, "mean_difference": 0.613, "mean_absolute_difference_as_percent_of_the_mean_size": 4.0, "mean_absolute_difference_in_changes_between_members_as_percent_of_their_mean_size": 5.4}}}, {"quantity": "the strain at the peak, in per cent", "methods_and_checks": ["The ideal strength is the first peak of the true stress against the engineering strain, along a path that keeps the cell's periodicity and the symmetry that the load leaves. It is an upper bound for a crystal with no defects, and real ones usually fail far below it. Each functional followed its own path in VASP 6.6.1 (a patched build), but any value of HSE06's is an estimate from a single point. On the cases calculated so far, the main method missed its check against published measurements, most of them taken from abstracts or at second hand: a crystal's lowest limit in shear differed from the stress at an indenter's first pop-in by 38% (1.9 GPa) at the median of 22 crystals, and was the higher in 12, and the order was right in 83% of the pairs whose measurements differ by over 30%."], "members": [{"member": "wurtzite BeO", "r2SCAN": 28.0, "PBEsol": 29.8, "RPBE": 29.8}, {"member": "wurtzite BN", "note": "In r²SCAN the path becomes unstable at about 27.6% strain and 72.3 GPa, which is 97% of its highest stress, by a long elastic wave that runs along about (-0.9, 0, 0.3) in x, y and z and moves the atoms along (-0.5, 0, -0.9). Beyond that the crystal would leave this path. It may fail there, or turn into a less symmetric form that carries more, which wasn't followed.", "r2SCAN": 31.5, "PBEsol": 29.8, "RPBE": 28.0}, {"member": "wurtzite AlN", "r2SCAN": 28.0, "PBEsol": 28.0, "RPBE": 28.0}, {"member": "wurtzite SiC", "r2SCAN": 31.5, "PBEsol": 31.5, "RPBE": 31.5}, {"member": "wurtzite ZnO", "r2SCAN": 31.5, "PBEsol": 33.3, "RPBE": 33.5}, {"member": "wurtzite ZnS", "r2SCAN": 30.2, "PBEsol": 28.0, "RPBE": 29.9}, {"member": "wurtzite GaN", "r2SCAN": 33.3, "PBEsol": 33.1, "RPBE": 33.0}, {"member": "wurtzite GaP", "r2SCAN": 31.5, "PBEsol": 28.0, "RPBE": 31.5}, {"member": "wurtzite CdS", "r2SCAN": 28.0, "PBEsol": 28.0, "RPBE": 31.5}, {"member": "wurtzite CdSe", "r2SCAN": 28.0, "PBEsol": 24.5, "RPBE": 31.5}, {"member": "wurtzite InN", "r2SCAN": 33.5, "PBEsol": 35.0, "RPBE": 35.0}, {"member": "wurtzite InP", "r2SCAN": 31.5, "PBEsol": 28.0, "RPBE": 31.5}], "agreement": {"margin": 2.0, "all methods": {"on_each_member's_sign": {"agree": 12, "disagree": 0}, "on_each_pair's_order": {"agree": 11, "disagree": 3, "too_close_to_tell": 52}}, "PBEsol against r2SCAN": {"on_each_member's_sign": {"agree": 12, "disagree": 0}, "on_each_pair's_order": {"agree": 21, "disagree": 0, "too_close_to_tell": 45}, "mean_difference": -0.792, "mean_absolute_difference_as_percent_of_the_mean_size": 5.4, "mean_absolute_difference_in_changes_between_members_as_percent_of_their_mean_size": 102.1}, "RPBE against r2SCAN": {"on_each_member's_sign": {"agree": 12, "disagree": 0}, "on_each_pair's_order": {"agree": 13, "disagree": 2, "too_close_to_tell": 51}, "mean_difference": 0.683, "mean_absolute_difference_as_percent_of_the_mean_size": 4.5, "mean_absolute_difference_in_changes_between_members_as_percent_of_their_mean_size": 91.4}}}]}